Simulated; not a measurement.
{"series": "Adsorption of compounds of Ga on bare β-Ga₂O₃(010)", "what_changes": "the ligands", "about": "These values are gathered from the members' own records, and the series may have further members that aren't given here. A pair of members is compared in the methods that have both. The methods disagree on it if two put it in opposite orders, each by more than any stated margin, and it's otherwise too close to tell if one is within that margin. Signs are counted likewise. A percentage is null where the mean size is within the margin. Agreement between methods doesn't show that they're right.", "quantities": [{"quantity": "adsorption energy, in eV", "methods_and_checks": ["Plane-wave PAW DFT, with one adsorbate in a periodic slab's cell. A learned potential proposed the poses, r²SCAN+rVV10 relaxed the best, and the other functionals took its lowest structure, which they relaxed again on metals and left as it was elsewhere, so another form may be lower in them. Each value is for the lowest structure found in which the adsorbate stays whole, counted from the clean slab and the free adsorbate, and is negative for binding. A member that reacted in every start, or in effect in its lowest structure, is missing. Reactions weren't searched for and no barrier was calculated, so a member with no remark on a lower product may be only metastable too. Members can also differ in their cell, as each one's coverage shows, and unlike surfaces in their slab's thickness and in how fully they're ended."], "members": [{"member": "GaCl3", "note": "0.7 per nm²; Ga bonded to the surface's O at 1.83 Å; counted from a metastable form of the clean slab; counted from the monomer, though its vapour can be largely dimers; the search also met a lower product of a reaction, at -3.92 eV in r²SCAN+rVV10; its class is unchecked against measurements", "r²SCAN+rVV10": -2.91, "rev-vdW-DF2": -2.4, "RPBE-D3": -2.03, "HSE06-D3": -2.89, "ωB97M-V": -2.86}, {"member": "GaMe3", "note": "0.7 per nm²; Ga bonded to the surface's O at 2.04 Å; counted from a metastable form of the clean slab; the search also met a lower product of a reaction, at -3.57 eV in r²SCAN+rVV10; its class is unchecked against measurements", "r²SCAN+rVV10": -1.53, "rev-vdW-DF2": -1.12, "RPBE-D3": -0.87, "HSE06-D3": -1.46, "ωB97M-V": -1.48}, {"member": "GaEt3", "note": "0.7 per nm²; Ga bonded to the surface's O at 2.02 Å; counted from a metastable form of the clean slab; the search also met a lower product of a reaction, at -3.91 eV in r²SCAN+rVV10; its class is unchecked against measurements", "r²SCAN+rVV10": -2.25, "rev-vdW-DF2": -1.72, "RPBE-D3": -1.48, "HSE06-D3": -2.2, "ωB97M-V": -2.18}, {"member": "Ga(NMe2)3", "note": "0.7 per nm²; Ga bonded to the surface's O at 1.88 Å; counted from a metastable form of the clean slab; counted from the monomer, though its vapour can be largely dimers; the search also met a lower product of a reaction, at -5.16 eV in r²SCAN+rVV10; its class is unchecked against measurements", "r²SCAN+rVV10": -5.08, "rev-vdW-DF2": -4.37, "RPBE-D3": -4.07, "HSE06-D3": -5.04, "ωB97M-V": -5.15}], "agreement": {"margin": 0.05, "all methods": {"on_each_member's_sign": {"agree": 4, "disagree": 0}, "on_each_pair's_order": {"agree": 6, "disagree": 0}}, "rev-vdW-DF2 against r²SCAN+rVV10": {"on_each_member's_sign": {"agree": 4, "disagree": 0}, "on_each_pair's_order": {"agree": 6, "disagree": 0}, "mean_difference": 0.54, "mean_absolute_difference_as_percent_of_the_mean_size": 18.4, "mean_absolute_difference_in_changes_between_members_as_percent_of_their_mean_size": 8.1}, "RPBE-D3 against r²SCAN+rVV10": {"on_each_member's_sign": {"agree": 4, "disagree": 0}, "on_each_pair's_order": {"agree": 6, "disagree": 0}, "mean_difference": 0.83, "mean_absolute_difference_as_percent_of_the_mean_size": 28.2, "mean_absolute_difference_in_changes_between_members_as_percent_of_their_mean_size": 10.3}, "HSE06-D3 against r²SCAN+rVV10": {"on_each_member's_sign": {"agree": 4, "disagree": 0}, "on_each_pair's_order": {"agree": 6, "disagree": 0}, "mean_difference": 0.045, "mean_absolute_difference_as_percent_of_the_mean_size": 1.5, "mean_absolute_difference_in_changes_between_members_as_percent_of_their_mean_size": 1.4}, "ωB97M-V against r²SCAN+rVV10": {"on_each_member's_sign": {"agree": 4, "disagree": 0}, "on_each_pair's_order": {"agree": 6, "disagree": 0}, "mean_difference": 0.025, "mean_absolute_difference_as_percent_of_the_mean_size": 2.0, "mean_absolute_difference_in_changes_between_members_as_percent_of_their_mean_size": 3.7}}}]}